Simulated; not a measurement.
{"property": "nucleation of a metal on a surface: a small cluster, flat against heaped", "metal": "In", "atoms": 2, "substrate": "hydroxylated monoclinic HfO₂(-111), with 2.3 terminal OH and 2.3 bridging OH per nm²", "series": ["In clusters on hydroxylated monoclinic HfO₂(-111), with 2.3 terminal OH and 2.3 bridging OH per nm², by the number of atoms", "Clusters of 2 atoms on hydroxylated monoclinic HfO₂(-111), with 2.3 terminal OH and 2.3 bridging OH per nm², by the metal", "Clusters of 2 In atoms, by the substrate"], "slab": "The slab was cut from the bulk crystal, with 3 trilayers, of which the lowest is held. Water was split on it, at places that were sought with the learned potential PET-MAD and ranked in r²SCAN+rVV10. Its back has the same ending, which is held too. Its cell has 126 atoms. A terminal OH can lean over to bridge two Hf at almost no change of energy, so an adsorbate can move it. On the like face of ZrO₂ every OH is bridging.", "method": "Plane-wave PAW DFT, with a dipole correction, a 2×2 k-mesh and 0.03 eV of Gaussian smearing, from which the energies are extrapolated to none. r²SCAN+rVV10 (cutoff 570 eV) chose the structures. PBEsol (510 eV) and rev-vdW-DF2 (510 eV) relaxed those again wherever they give a value, with no wider search. All are on r²SCAN+rVV10's lattice. HSE06+D3(BJ) (510 eV) gives single points on r²SCAN+rVV10's structures. In the DFT code each final energy had a search for lower electronic states with collinear spins, which doesn't try every magnetic order. There is no spin–orbit, zero-point or thermal term, and no vibrations were calculated. The free atom is in each method's lowest state, which needn't be the real atom's.", "search": "The learned potentials PET-MAD-S v1.6.0 and PET-OMat-S v1.0.0 (with D3) and a third one relaxed 350 random, grown and altered starts, and any that split or came within 4.3 Å of its periodic image was dropped. r²SCAN+rVV10 at 450 eV on a 1×1 k-mesh shifted off Γ began to relax 16 of their low structures, and went on with 9, of which 1 had the full settings. A potential also chose some of the relaxations' steps, but every structure here ends on DFT's own forces (at most 0.06 eV/Å, or 0.08 in the other relaxed methods).", "definitions": "A cluster is heaped if an atom sits on top of others, or stands over 1.2 Å above one and clearly further from the slab, so an upright one counts. Any other is called flat, and can be tilted, puckered or even three-dimensional. Either may be a saddle. One under which a bond of the slab has parted counts apart, as reacted. Reactions, alloying and defects weren't searched for. But for their difference, the energies are of the lower of flat and heaped, and a positive binding is a gain.", "known_errors": "This method missed our own marks against measurements. In r²SCAN+rVV10, dimers' binding on metals had a median error of 47% (0.09 eV; always guessing the measured median gives 34%), too strong in 6 of 14, with the right sign in 10 of 11 changes over 0.1 eV. Lone atoms' binding, nearly all on metals, had a median error of 26% (0.53 eV; always guessing the measured median gives 15%), too strong in 21 of 26, with the right sign in 48 of 62 changes over 0.1 eV. Whether the flat cluster of six is the lower gave the observed wetting in 50 of 59 pairs, and wrongly said 'wets' in 9 and 'does not wet' in 0, while guessing that metals alone are wetted gets 50. No nitride, silica or passivated face was among these. A search of twice the effort from another seed, on 25 random pairs of this sort, ended over 0.1 eV lower for 8 of 129 structures and as much higher for 1 (by at most 1.2 eV, or 11% of that one's binding against free atoms). It found 6 forms that the first hadn't, and missed 3. With a denser mesh (and a metal one layer thicker) or a wider sheet, the binding per atom of 12 clusters of four against free atoms moved by at most 0.09 eV (2%). Heaped less flat moved by at most 0.11 eV (10% of its mean size), but for one case whose new search missed the lowest heap, by 2.0 eV.", "energies_eV": {"binding per atom, against lone adatoms": {"r²SCAN+rVV10": 0.12, "PBEsol": 0.24, "rev-vdW-DF2": 0.19, "HSE06+D3(BJ)": 0.16}, "binding of the last atom, against a lone adatom": {"r²SCAN+rVV10": 0.24, "PBEsol": 0.48, "rev-vdW-DF2": 0.38, "HSE06+D3(BJ)": 0.32}, "binding per atom, against free atoms": {"r²SCAN+rVV10": 1.73, "PBEsol": 1.65, "rev-vdW-DF2": 1.56, "HSE06+D3(BJ)": 1.68}}, "agreement_on_the_sign": {"binding per atom, against lone adatoms": "all 4 methods agree"}, "forms_not_found": {"heaped": "Of the heaped structures that r²SCAN+rVV10 followed, 6 became flat."}, "structures_in_r²SCAN+rVV10": {"surface_cell_ang": [[11.87, 0.0], [-4.94, 11.03]], "flat": {"shape": "a line", "raised_atoms": 0, "distances_between_neighbours_ang": [3.42], "each_atom's_nearest_in_the_slab_ang": ["O 2.60, O 2.76", "O 2.35, O 2.52"], "heights_over_the_clean_slab's_highest_atom_but_H_ang": [0.97, 0.88], "largest_move_of_a_slab_atom_but_H_ang": 0.24, "bader_charge_e": 0.43, "atoms'_Hirshfeld_moments_muB": [0.0, 0.0], "moment_of_the_cell_muB": 0.0, "highest_filled_and_lowest_empty_level_on_the_mesh_from_the_vacuum_eV": [-3.62, -2.44], "binding_within_the_cluster_lifted_off_and_frozen_eV": 1.27, "binding_of_that_frozen_cluster_to_the_slab_eV": 2.19, "distance_to_its_periodic_image_ang": 8.9, "atoms_from_its_middle_ang": ["In 0.19 -1.70 0.05", "In -0.19 1.70 -0.05"], "nearest_slab_atoms_ang": ["O -0.39 1.72 -2.39", "O -2.56 1.60 -0.89", "O -1.25 -1.85 -2.11", "O 2.79 -1.99 -0.86", "O 1.11 -2.11 -2.81", "H -3.21 1.99 -0.31", "H 2.08 -3.84 -1.07", "O 2.25 2.87 -1.58", "Hf 0.01 -0.29 -2.85", "Hf 0.52 3.72 -2.56", "Hf -0.15 -3.74 -2.54", "H 3.56 -1.99 -0.29"]}}, "states_in_HSE06+D3(BJ)": {"flat": {"moment_of_the_cell_muB": 0.0, "highest_filled_and_lowest_empty_level_on_the_mesh_from_the_vacuum_eV": [-3.67, -2.14]}, "clean slab": {"band_edges_from_the_vacuum_on_a_2x2_mesh_through_Gamma_eV": [-7.74, -1.76]}}, "lone_adatom": {"binding_against_the_free_atom_eV": {"r²SCAN+rVV10": 1.61, "PBEsol": 1.41, "rev-vdW-DF2": 1.37, "HSE06+D3(BJ)": 1.53}, "in_r²SCAN+rVV10": {"each_atom's_nearest_in_the_slab_ang": ["O 2.39, O 2.44"], "heights_over_the_clean_slab's_highest_atom_but_H_ang": [0.97], "largest_move_of_a_slab_atom_but_H_ang": 0.35, "bader_charge_e": 0.35, "atoms'_Hirshfeld_moments_muB": [0.4], "moment_of_the_cell_muB": 1.0, "highest_filled_and_lowest_empty_level_on_the_mesh_from_the_vacuum_eV": [-3.66, -2.4]}}, "free_atom's_unpaired_electrons": {"r²SCAN+rVV10": 1.0, "PBEsol": 1.0, "rev-vdW-DF2": 1.0, "HSE06+D3(BJ)": 1.0}, "clean_slab_in_r²SCAN+rVV10": {"band_edges_from_the_vacuum_on_a_2x2_mesh_through_Gamma_eV": [-7.01, -2.15]}, "run_times": ["relaxations with a learned potential, and not DFT, 5 runs (127 to 128 atoms): 1 to 19 s each on one shared H100.", "search for a cluster's structures on the learned potential PET-MAD-S v1.6.0, 2 runs (127 to 128 atoms): 410 to 838 s each on 8 vCPUs (AMD EPYC, Intel Xeon).", "search for a cluster's structures on the learned potential PET-OMat-S v1.0.0, 2 runs (127 to 128 atoms): 317 to 920 s each on 8 vCPUs (AMD EPYC).", "r²SCAN+rVV10 points of a first look at a cluster, in the DFT code, 10 runs (127 to 128 atoms): 12 to 32 s each on one H100.", "r²SCAN+rVV10 points of a first look at a cluster (first steps chosen on PET-MAD-S v1.6.0, corrected to them), in the DFT code, 8 runs (127 to 128 atoms): 23 to 39 s each on one H100.", "r²SCAN+rVV10 points of a first look at a cluster (first steps chosen on PET-OMat-S v1.0.0, corrected to them), in the DFT code, 7 runs (127 to 128 atoms): 25 to 41 s each on one H100.", "r²SCAN+rVV10 points that relax a cluster (first steps chosen on PET-OMat-S v1.0.0, corrected to them), in the DFT code, 7 runs (127 to 128 atoms): 43 to 126 s each on one H100.", "r²SCAN+rVV10 points that relax a cluster, in the DFT code (128 atoms): 11 s on one H100.", "r²SCAN+rVV10 points that relax a cluster (first steps chosen on PET-MAD-S v1.6.0, corrected to them), in the DFT code, 6 runs (127 to 128 atoms): 28 to 81 s each on one H100.", "r²SCAN+rVV10 points that relax a cluster, with the search for lower states, in the DFT code (128 atoms): 54 s on one H100.", "PBEsol points that relax a cluster, with the search for lower states, in the DFT code (128 atoms): 31 s on one H100.", "rev-vdW-DF2 points that relax a cluster, with the search for lower states, in the DFT code (128 atoms): 34 s on one H100.", "HSE06+D3(BJ) single point of a cluster on its slab, with the search for lower states, in the DFT code, 2 runs (127 to 128 atoms): 101 to 131 s each on one H100.", "r²SCAN+rVV10 single points of a cluster lifted off its slab, with the search for lower states, in the DFT code (2 atoms): 12 s on one H100.", "r²SCAN+rVV10 relaxation of a clean slab (126 atoms): 1,119 s on 16 vCPUs (Intel Xeon).", "test of whether clusters break a slab's bonds, on the learned potential PET-MAD-S v1.6.0 (130 atoms): 279 s on 4 vCPUs (AMD EPYC).", "test of whether clusters break a slab's bonds, on the learned potential PET-OMat-S v1.0.0 (130 atoms): 223 s on 4 vCPUs (AMD EPYC).", "drawing of a cluster's random starts, 14 runs (127 to 132 atoms): 2 to 4 s each on 4 vCPUs (AMD EPYC).", "r²SCAN+rVV10 points that relax a cluster, with the search for lower states (first steps chosen on PET-OMat-S v1.0.0, corrected to them), in the DFT code (127 atoms): 38 s on one H100.", "PBEsol relaxation of a clean slab, 2 runs (126 atoms): 166 to 484 s each on 16 vCPUs (Intel Xeon).", "PBEsol points that relax a cluster, with the search for lower states (first steps chosen on PET-OMat-S v1.0.0, corrected to them), in the DFT code (127 atoms): 41 s on one H100.", "rev-vdW-DF2 relaxation of a clean slab, 2 runs (126 atoms): 266 to 363 s each on 16 vCPUs (Intel Xeon).", "rev-vdW-DF2 points that relax a cluster, with the search for lower states (first steps chosen on PET-OMat-S v1.0.0, corrected to them), in the DFT code (127 atoms): 55 s on one H100.", "r²SCAN+rVV10 single point of a clean slab, with the search for lower states, in the DFT code (126 atoms): 700 s on 16 vCPUs (Intel Xeon).", "r²SCAN+rVV10 states of a free atom in the DFT code (1 atoms): 224 s on 8 vCPUs (AMD EPYC).", "r²SCAN+rVV10 single point of a clean slab, for its band edges, in the DFT code (126 atoms): 10 s on one H200.", "PBEsol single point of a clean slab, with the search for lower states, in the DFT code (126 atoms): 386 s on 16 vCPUs (Intel Xeon).", "PBEsol states of a free atom in the DFT code (1 atoms): 118 s on 8 vCPUs (AMD EPYC).", "rev-vdW-DF2 single point of a clean slab, with the search for lower states, in the DFT code (126 atoms): 333 s on 16 vCPUs (Intel Xeon).", "rev-vdW-DF2 states of a free atom in the DFT code (1 atoms): 142 s on 8 vCPUs (AMD EPYC).", "HSE06+D3(BJ) single point of a clean slab, with the search for lower states, in the DFT code (126 atoms): 95 s on one H200.", "HSE06+D3(BJ) states of a free atom in the DFT code (1 atoms): 234 s on 8 vCPUs (AMD EPYC).", "HSE06+D3(BJ) single point of a clean slab, for its band edges, in the DFT code (126 atoms): 20 s on one H200."]}